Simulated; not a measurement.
{"formula": "Ac3CmZr4O14", "space_group": "R-3m", "property": "magnetic ordering temperature, exchange couplings and magnons", "method": {"name": "r²SCAN fit to collinear orders' energies, with a classical Monte Carlo", "program": "The DFT code and UppASD 6.0.2", "known_error": "Our tests had too few crystals with such spins to give its error."}, "notes": ["These values belong to the calculated collinear order, which may well not be the real one, and another order would have others.", "The couplings are from the energies of collinear orders, with the relaxed crystal held. 6 runs were made, in cells of up to 44 atoms. The k-meshes have 18 to 25 points.", "The Curie–Weiss temperature is much rougher than an ordering temperature, and can have the wrong sign where couplings compete.", "With the same couplings, quantum spins S would have mean-field and Curie–Weiss temperatures (S + 1)/S times as large as these classical ones.", "The remaining notes are on the crystal's structure and ground state.", "Nearly all the compounds of Cm from which the hull is built are copies of like elements' compounds, so a missing competing phase is likelier than usual.", "The gap in r²SCAN is typically 20 to 30% too narrow, by our tests.", "With spin–orbit coupling a gap in r²SCAN is usually too narrow, so it needn't be nearer the real one than the gap without.", "r²SCAN can choose the wrong magnetic order, or give one to a crystal that really has none."], "caution": "Some of these results are doubtful; see the notes after them.", "structure": {"cell": {"a": 7.728, "c": 18.924}, "sites": [["Ac", "9d", 0.5, 0, 0.5], ["Cm", "3a", 0, 0, 0], ["Zr", "3b", 0, 0, 0.5], ["Zr", "9e", 0.5, 0, 0], ["O", "6c", 0, 0, 0.1191], ["O", "18h", 0.1358, 0.8642, 0.4429], ["O", "18h", 0.1371, 0.8629, 0.6921]], "relaxed_in": "r²SCAN", "starting_structure": "a guess, made by putting other elements into another crystal's structure, with its cell estimated from like compounds, by learned potentials and a fit to DFT's volumes"}, "values": {"curie_temperature_K": null}, "ground_state": {"method": "r²SCAN", "program": "dft", "energy_above_hull_meV_per_atom": 2, "magnetic_order": "ferromagnetic", "kind_of_order_is_decided_in_this_method": false}, "notes_on_the_results": {"notes": ["Because of the f moments of Cm, none of the figures below is given as a value.", "They are fitted to E = −Σ J e·e over pairs of unit vectors, so a positive J favours parallel spins. There are 2 couplings, out to 7.7 Å, which take in those of longer bonds. The fit misses the energies by 0.00 meV per spin, where those energies span 0.14 meV per spin. The spins are Cm 7.0 μB, by the orders' net moments. Spin–orbit coupling is left out, and the functional describes the f moments of Cm badly, so what follows may be far from the truth. One of the orders lies 0.14 meV per spin below the calculated order.", "The chief couplings in meV, each with the first atom's number of such neighbours: Cm–Cm −0.02 (12 at 7.73 Å).", "All of one atom's couplings add up to: Cm −0.21 meV.", "Cooled in UppASD, the model ends in a spiral or canted state, 0.14 meV per spin below this order. In that state the Cm–Cm pairs at 7.73 Å that are parallel in this order have a mean cosine of −0.33.", "In a classical Monte Carlo (UppASD) the cooled state orders at 0.09 K, against 0.27 K in mean field. That state isn't the collinear order that was calculated. In one direction the order has next to no stiffness, so the Monte Carlo's figure depends much on the shape of the sample that was simulated, and isn't given as a value. The Curie–Weiss temperature is −0.81 K for these classical spins.", "The remaining notes are on the crystal's structure and ground state.", "The magnetic order is undecided, since the lowest states are too close to rank with confidence. The spins lie 7.7 Å or more apart and hardly couple, so they would be paramagnetic at all but the lowest temperatures.", "The gap depends on the order: in r²SCAN and on the same k-points, another state, with opposed spins and no net moment, has a gap that is 0.06 eV wider."]}, "run_times": {"this_property": ["r²SCAN single point, 6 runs (44 atoms, spin-polarised): from 30 s (25 k-points) to 66 s (18 k-points) on 16 vCPUs (Intel Xeon), summing to 4.8 min.", "UppASD, classical Heisenberg Monte Carlo temperature scan with the model's ground state (1 spin and 6 couplings per cell, supercells of some thousands of spins): 82 s on 16 vCPUs (Intel Xeon).", "Together these used 99 vCPU-minutes."]}}